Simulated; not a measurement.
{"formula": "LiGdBr4", "space_group": "I4_1/a", "property": "effective masses", "method": {"name": "r²SCAN+rVV10 without spin–orbit coupling or phonons, as the bare bands' conductivity masses, averaged over each edge's carriers at 300 K", "program": "The DFT code and BoltzTraP2 26.3.1"}, "notes": ["A carrier's mass is the harmonic mean over directions.", "The distance to the next band is the least at one k-point, among the states within 0.1 eV of the edge.", "A density-of-states mass is that of one band with both spins which would hold as many carriers.", "Spin–orbit coupling on its heavy atoms can change the masses markedly.", "The moments are held in their order, which a real crystal may have lost at 300 K. Another order, even of nearly the same energy, can halve or double a heavy mass.", "Values are capped at 50 mₑ. A heavier mass is only rough, and the interpolation's noise can make it far too light.", "Coordinates of k are in the reciprocal axes of the conventional cell.", "The remaining notes are on the crystal's structure and ground state.", "The gap of a halide in r²SCAN+rVV10 is typically 25 to 35% too narrow, by our tests.", "r²SCAN+rVV10 can choose the wrong magnetic order, or give one to a crystal that really has none."], "caution": "Some of these results are doubtful; see the notes after them.", "structure": {"origin_choice": 2, "cell": {"a": 6.822, "c": 13.945}, "sites": [["Li", "4a", 0, 0.25, 0.125], ["Gd", "4b", 0, 0.25, 0.625], ["Br", "16f", 0.1712, 0.0321, 0.7954]], "relaxed_in": "r²SCAN+rVV10", "starting_structure": "a guess, made by putting other elements into another crystal's structure, and relaxing or resizing it with learned potentials"}, "values": {"electron_mass_mₑ": "over 50", "electron_masses_by_direction_mₑ": {"in the ab plane": "over 50", "along c": "over 50"}, "electron_density_of_states_mass_mₑ": "over 50", "conduction_bottom_at": "zone-boundary point k = (0.5, 0, 0.5)", "distance_to_the_next_conduction_band_of_its_spin_eV": 0.0, "distance_to_the_conduction_bottom_of_the_other_spin_eV": 1.05, "hole_mass_mₑ": 2.2, "hole_masses_by_direction_mₑ": {"in the ab plane": 4.5, "along c": 1.1}, "hole_density_of_states_mass_mₑ": 4.7, "effective_density_of_valence_states_at_300_K_per_cm3": 2.5e+20, "valence_top_at": "Γ", "distance_to_the_next_valence_band_of_its_spin_eV": 0.0, "distance_to_the_valence_top_of_the_other_spin_eV": 0.0}, "ground_state": {"method": "r²SCAN+rVV10", "program": "dft", "energy_above_hull_meV_per_atom": 33, "magnetic_order": "ferromagnetic", "kind_of_order_is_decided_in_this_method": false}, "notes_on_the_results": {"notes": ["The conduction band comes within 0.02 eV of its bottom at Γ too.", "Electrons, whose edge lies at the zone-boundary point k = (0.5, 0, 0.5): 330 mₑ in the ab plane and 370 along c, with a harmonic mean of 340. Their band comes within 0.02 eV of that edge at Γ, where the gap counts as direct. Their density-of-states mass, that of one band with both spins which would hold as many carriers as all their valleys do, is 54 mₑ. At the edge's own wavevector, the next band of its spin lies 0.02 eV higher. Among the states within 0.1 eV of the edge, that vertical distance falls to zero. The other spin's edge lies about 1.05 eV higher.", "HSE06 puts the conduction bottom near k = (0, 0, 0.67), so the electrons' masses may differ from these.", "The conduction bottom is probably gadolinium's empty 4f level, as it chiefly was in 161 of the 162 similar crystals with such heavy electrons whose edges we analysed. The electrons' masses then depend strongly on where that level falls, and in one repeat a second code's was nearly three times as heavy.", "The interpolation failed our checks on a uniform k-mesh of 144 points, so these masses are from one of 432, with any finer points near the band edges.", "The remaining notes are on the crystal's structure and ground state.", "The magnetic order is undecided, since the lowest states are too close to rank with confidence."], "on_the_method": {"known_error": "We have no test on magnets or on bands as narrow as its electrons', whose masses depend strongly on the functional, and whose real carriers often hop as small polarons."}}, "run_times": {"this_property": ["r²SCAN+rVV10 single point with band energies, 15 runs (12 atoms, 128 k-points, spin-polarised): from 10 s (bands at 1 k-point) to 1.8 min (bands at 320 k-points) on 16 vCPUs (Intel Xeon), summing to 8.9 min.", "BoltzTraP2, band interpolation and Boltzmann transport (12 atoms, 22 bands, 477 irreducible k-points): 16 s on 4 vCPUs (Intel Xeon).", "BoltzTraP2, band interpolation and Boltzmann transport (12 atoms, 22 bands, 1,367 irreducible k-points): 72 s on 32 vCPUs (Intel Xeon).", "Together these used 3.0 vCPU-hours."]}}